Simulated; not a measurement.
{"formula": "Mg6ZrO8", "space_group": "Fm-3m", "property": "elastic stiffness", "method": {"name": "r²SCAN, from the stresses under strains of about 1% with the atoms relaxed, at 0 K", "program": "dft", "known_error": "In our tests of r²SCAN on semiconductors and insulators without moments, the bulk modulus was typically 6% from the measured one (167 crystals), and the shear modulus 4%, mostly too high (57)."}, "notes": ["The constants are the independent ones, in Voigt's notation.", "The first three moduli are a polycrystal's, as Hill's means of Reuss's and Voigt's bounds, and they give the sound speeds and the Debye temperature. The hydrostatic bulk modulus is a single crystal's, in the limit of zero pressure. The minimum conductivity is Cahill's estimate of what vibrations alone would carry in the same solid fully disordered, at high temperature, and isn't the crystal's.", "An elastically stable crystal can still have unstable vibrations.", "The remaining notes are on the crystal's structure and ground state.", "The gap in r²SCAN is typically 20 to 30% too narrow, by our tests."], "structure": {"cell": {"a": 8.577}, "sites": [["Mg", "24d", 0, 0.25, 0.25], ["Zr", "4a", 0, 0, 0], ["O", "8c", 0.25, 0.25, 0.25], ["O", "24e", 0.2404, 0, 0]], "relaxed_in": "r²SCAN", "starting_structure": "a guess, made by putting other elements into a structure that a learned potential had relaxed, and scaling its cell"}, "values": {"bulk_modulus_GPa": 137, "shear_modulus_GPa": 97.7, "young_modulus_GPa": 237, "poisson_ratio": 0.21, "elastically_stable": true, "elastic_constants_GPa": {"C11": 228, "C12": 90.8, "C44": 124}, "density_g_per_cm3": 3.84, "hydrostatic_bulk_modulus_GPa": 137, "bulk_modulus_bounds_GPa": [137, 137], "shear_modulus_bounds_GPa": [93.7, 102], "universal_anisotropy_index": 0.43, "bulk_over_shear_modulus": 1.4, "young_moduli_along_x_y_z_GPa": [176, 176, 176], "linear_compressibilities_along_x_y_z_per_TPa": [2.44, 2.44, 2.44], "longitudinal_sound_speed_km_per_s": 8.33, "transverse_sound_speed_km_per_s": 5.04, "mean_sound_speed_km_per_s": 5.57, "debye_temperature_K": 757, "minimum_lattice_thermal_conductivity_W_per_m_K": 2.1}, "ground_state": {"method": "r²SCAN", "program": "dft", "energy_above_hull_meV_per_atom": 139, "magnetic_order": "none"}, "run_times": {"this_property": ["r²SCAN relaxation in a fixed cell for the elastic constants, 2 runs (15 atoms, 5×5×5 k-mesh, 3 steps): 7 to 8 s each on 16 vCPUs (AMD EPYC)."]}}